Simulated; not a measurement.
{"series": "Local modes of Al_Zr–N_O in Hf₀.₅Zr₀.₅O₂ in hafnia's polar orthorhombic form, with Hf and Zr in alternate (001) planes, by charge", "what_changes": "the charge", "about": "These values are gathered from the members' own records, and the series may have further members that aren't given here. A pair of members is compared in the methods that have both. The methods disagree on it if two put it in opposite orders, each by more than any stated margin, and it's otherwise too close to tell if one is within that margin. Signs are counted likewise. A percentage is null where the mean size is within the margin. Agreement between methods doesn't show that they're right.", "quantities": [{"quantity": "the harmonic wavenumber of the highest local vibrational mode of the defect's light atoms and their neighbours, in cm⁻¹", "methods_and_checks": ["Plane-wave PAW DFT in VASP, by finite displacements, in cells of 64 to 224 sites. Each method relaxes the defect itself, on one fixed lattice. A mode counts as local only outside the host's phonon bands, so a defect with none may still vibrate faster than one whose mode lies in a gap between them. Another method's value is for the mode that is highest in r²SCAN, though it may not be that method's own highest. It's r²SCAN's value times their ratio, which may be from a smaller cell or fewer k-points. A small v is a vacancy. For modes of heavier atoms, r²SCAN passed a check against 45 measured lines in semiconductors, with none in an oxide. It found no mode for one. Its harmonic values of the rest were 2.0% off on average and 9% at worst, and its changes between defects in one host were 8% off, with the right sign in 269 of the 270 that were over 3%. HSE06 was about 2% off, and PBEsol and RPBE 3 to 4% too low."], "members": [{"member": "+1", "note": "In r²SCAN it lies 17% above the host's phonon bands. The light atom with the largest share is N (49%), which is nearest to O at 1.42 Å and Al at 1.93 Å.", "r²SCAN": 919.0, "HSE06": 1001.0, "PBEsol": 942.0, "RPBE": 904.0}, {"member": "+3", "note": "In r²SCAN it lies 48% above the host's phonon bands. The light atom with the largest share is N (59%), which is nearest to O at 1.34 Å and O at 1.36 Å.", "r²SCAN": 1156.0, "HSE06": 1237.0, "PBEsol": 1137.0, "RPBE": 1113.0}], "agreement": {"margin": 10.0, "all methods": {"on_each_member's_sign": {"agree": 2, "disagree": 0}, "on_each_pair's_order": {"agree": 1, "disagree": 0}}, "HSE06 against r²SCAN": {"on_each_member's_sign": {"agree": 2, "disagree": 0}, "on_each_pair's_order": {"agree": 1, "disagree": 0}, "mean_difference": 81.5, "mean_absolute_difference_as_percent_of_the_mean_size": 7.9, "mean_absolute_difference_in_changes_between_members_as_percent_of_their_mean_size": 0.4}, "PBEsol against r²SCAN": {"on_each_member's_sign": {"agree": 2, "disagree": 0}, "on_each_pair's_order": {"agree": 1, "disagree": 0}, "mean_difference": 2.0, "mean_absolute_difference_as_percent_of_the_mean_size": 2.0, "mean_absolute_difference_in_changes_between_members_as_percent_of_their_mean_size": 17.7}, "RPBE against r²SCAN": {"on_each_member's_sign": {"agree": 2, "disagree": 0}, "on_each_pair's_order": {"agree": 1, "disagree": 0}, "mean_difference": -29.0, "mean_absolute_difference_as_percent_of_the_mean_size": 2.8, "mean_absolute_difference_in_changes_between_members_as_percent_of_their_mean_size": 11.8}}}]}